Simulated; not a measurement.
{"formula": "Sr2AlGe", "space_group": "Amm2", "property": "plasma frequency and Fermi velocity", "method": {"name": "r²SCAN", "program": "The DFT code and BoltzTraP2 26.3.1", "known_error": "In our tests on 28 metals, its plasma frequencies missed the measured ones by 13% in the median and were mostly too high, most of all in the magnets Fe and FeSn, at 1.7 and 2.6 times the measured."}, "notes": ["BoltzTraP2 interpolated the bands from 696 irreducible k-points. The sums over the Fermi surface are at 300 K, without spin–orbit coupling. The plasma frequency is Drude's, unscreened. All electrons are taken to have one mean free path λ, which isn't calculated. Correlations that make electrons heavier are left out."], "values": {"plasma_frequency_eV": 2.15, "rms_fermi_velocity_1e5_m_per_s": 3.93, "resistivity_times_mean_free_path_1e-16_ohm_m2": 43.0, "lowest_plasma_frequency_eV": 0.88, "highest_plasma_frequency_eV": 3.25, "resistivity_times_mean_free_path_along_best_axis_1e-16_ohm_m2": 19.1, "resistivity_times_mean_free_path_along_worst_axis_1e-16_ohm_m2": 214}, "structure": {"cell": {"a": 4.305, "b": 4.797, "c": 11.97}, "sites": [["Sr", "2a", 0, 0, 0], ["Sr", "2b", 0.5, 0, 0.282], ["Al", "2a", 0, 0, 0.6979], ["Ge", "2b", 0.5, 0, 0.5722]], "relaxed_in": "r²SCAN", "starting_structure": "a guess, made by putting other elements into a known structure and scaling its cell"}, "ground_state": {"method": "r²SCAN", "program": "dft", "energy_above_hull_meV_per_atom": 32, "magnetic_order": "none"}, "notes_on_the_results": {"notes": ["The plasma frequency is 3.25 eV along b, 1.59 along a and 0.88 along c, with a root mean square of 2.15. On their own k-mesh, these sums have 0.35 states per eV and atom at the Fermi level.", "The resistivity times λ is 19.1 × 10⁻¹⁶ Ω m² along b, 78.6 along a and 214 along c, with a harmonic mean of 43.0."]}, "run_times": {"this_property": ["r²SCAN single point with band energies, 4 runs (4 atoms, 420 k-points): from 20 s (bands at 110 k-points) to 75 s (bands at 320 k-points) on 4 vCPUs (Intel Xeon), summing to 2.5 min.", "r²SCAN single point with band energies (4 atoms, 420 k-points, bands at 696 k-points): 21 s on 16 vCPUs (Intel Xeon).", "BoltzTraP2, band interpolation and Boltzmann transport, 3 runs (4 atoms, 3 bands): from 2 s (110 irreducible k-points) to 4 s (696 irreducible k-points) on 4 vCPUs (AMD EPYC), summing to 9 s.", "Together these used 16 vCPU-minutes."]}}